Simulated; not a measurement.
{"formula": "CrCm6Ge2S14", "space_group": "P1", "property": "magnetic ground state among collinear orders", "method": {"name": "r²SCAN", "program": "dft", "known_error": "On compounds of Ce, Yb and the actinides in our tests, it told rightly whether a magnet has a net moment or is an antiferromagnet in 29 of 41, and gave moments to 30 of 43 that have no magnetic order."}, "notes": ["The moments are spins alone, and a site's is that within a sphere whose radius is about 0.4 of its atom's shortest bond.", "A label such as Cm4 counts that element's sites, in the structure's order.", "The values with spin–orbit coupling rest on a further run, with no atom moved and the spins started along c. All the others leave it out.", "Nearly all the compounds of Cm from which the hull is built are copies of like elements' compounds, so a missing competing phase is likelier than usual."], "caution": "Some of these results are doubtful; see the notes after them.", "values": {"magnetic_order": "antiferromagnetic", "kind_of_order_is_decided_in_this_method": false, "net_moment_μB_per_formula_unit": 0.0, "site_moments_μB": {"Cr": [3.3, -3.3], "Cm4": [6.67, -6.67], "Cm6": [6.69, -6.69], "Cm5": [6.71, -6.71], "Cm3": [6.69, -6.69], "Cm1": [6.7, -6.7], "Cm2": [6.67, -6.67]}, "with_spin_orbit": {"sizes_of_spin_moments_μB": {"Cr": 3.3, "Cm": 6.52}}, "without_it_on_the_same_k_points": {"sizes_of_spin_moments_μB": {"Cr": 3.3, "Cm": 6.69}}, "list_of_orders": [{"order": "the ground state's order (spins opposed in all of the Cm–Cr pairs at 3.40 Å, all at 3.54 Å, 1/3 of the Cm–Cm pairs at 5.55 Å, 2/3 at 5.58 Å and all at 5.80 Å)", "energy_meV_per_magnetic_atom": -32}, {"order": "spins opposed in all of the Cm–Cr pairs at 3.40 Å, 2/3 at 3.54 Å, 1/3 of the Cm–Cm pairs at 5.55 Å, 1/3 at 5.58 Å and none at 5.80 Å", "energy_meV_per_magnetic_atom": -27}, {"order": "spins opposed in 2/3 of the Cm–Cr pairs at 3.40 Å, 2/3 at 3.54 Å, none of the Cm–Cm pairs at 5.55 Å, none at 5.58 Å and none at 5.80 Å", "energy_meV_per_magnetic_atom": -26}, {"order": "Cm opposed to Cr (spins opposed in all of the Cm–Cr pairs at 3.40 Å, all at 3.54 Å, none of the Cm–Cm pairs at 5.55 Å, none at 5.58 Å and none at 5.80 Å)", "energy_meV_per_magnetic_atom": -22}, {"order": "parallel spins", "energy_meV_per_magnetic_atom": 0}]}, "structure": {"cell": {"a": 5.799, "b": 9.951, "c": 10.047, "alpha": 60.62, "beta": 89.59, "gamma": 89.99}, "sites": [["Cr", "1a", 0, 0, 0], ["Cm", "1a", 0.2222, 0.2288, 0.6405], ["Cm", "1a", 0.2258, 0.1254, 0.23], ["Cm", "1a", 0.2274, 0.6421, 0.1342], ["Cm", "1a", 0.7191, 0.8709, 0.7775], ["Cm", "1a", 0.7208, 0.7713, 0.3639], ["Cm", "1a", 0.7233, 0.353, 0.8726], ["Ge", "1a", 0.1367, 0.6671, 0.6696], ["Ge", "1a", 0.6446, 0.3294, 0.3355], ["S", "1a", 0.02, 0.3331, 0.3331], ["S", "1a", 0.2304, 0.2402, 0.9141], ["S", "1a", 0.2331, 0.9122, 0.8487], ["S", "1a", 0.2515, 0.8353, 0.261], ["S", "1a", 0.4886, 0.0973, 0.4807], ["S", "1a", 0.4892, 0.4811, 0.4161], ["S", "1a", 0.4921, 0.4141, 0.1049], ["S", "1a", 0.5125, 0.6634, 0.6734], ["S", "1a", 0.7536, 0.1605, 0.7445], ["S", "1a", 0.7703, 0.0877, 0.1528], ["S", "1a", 0.771, 0.7591, 0.0942], ["S", "1a", 0.9834, 0.5177, 0.586], ["S", "1a", 0.9826, 0.582, 0.9004], ["S", "1a", 0.9832, 0.8991, 0.5253]], "relaxed_in": "r²SCAN", "starting_structure": "a guess, made by putting other elements into another crystal's structure, with its cell estimated from like compounds, by learned potentials and a fit to DFT's volumes"}, "ground_state": {"method": "r²SCAN", "program": "dft", "energy_above_hull_meV_per_atom": 0}, "notes_on_the_results": {"notes": ["By their coarse meshes of k-points, the list's energies can be several meV off.", "The crystal's relaxation began in space group P3 with 23 atoms in the primitive cell, and didn't keep that symmetry.", "The magnetic order is undecided, since the states that were compared may fill their orbitals differently. The values are for the one that ends lowest. Spins are opposed in all of the Cm2–Cr pairs at 3.39 Å and in all of the Cm3–Cr pairs at 3.40 Å. The pairs that S bridges at over 140° are Cm–S–Cr at 5.17 to 5.46 Å (140 to 142°), all parallel; and Cm–S–Cm at 5.33 to 5.80 Å (141 to 158°), half opposed.", "This is the lowest state found from 30 collinear starts. The list's distances and energies, per Cr or Cm atom, are from rougher runs with fewer k-points, on the structure relaxed from parallel spins. With the two compared states relaxed and with the full k-points, this state lies 46 meV per Cr or Cm atom below parallel spins. The list leaves out further states, from −26 up. In the list, the states at −22 and 0 are metals.", "This order drops a symmetry axis through the Cr ions, whose partly filled d level can then take a filling of its orbitals that parallel spins may have missed. So its difference from parallel spins may not be a coupling of the spins, and the order is in doubt.", "The ground state's band edges weren't searched for again with spin–orbit coupling, so its gap with that may be too wide.", "Without a U, the gap in r²SCAN of a compound with moments on an open d shell can be several times too narrow."]}}